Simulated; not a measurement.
{"property": "ideal tensile strength", "host": "PtAl2", "host_structure": "fluorite-type", "load": "tension along [1 0 0]", "series": ["Ideal strengths of fluorite-type PtAl2", "The ideal strength of fluorite-type crystals in tension along [1 0 0]"], "definition": "The crystal is stretched along [1 0 0], which is z, with its atoms and the other five stresses relaxed. The x axis is along [0 1 0]. The ideal strength is the first peak of the true stress against the engineering strain, along a path that keeps the cell's periodicity and the symmetry that the load leaves. It is an upper bound for a crystal with no defects, and real ones usually fail far below it.", "method": "r²SCAN, PBEsol and RPBE each relaxed the crystal and followed its own path, in VASP 6.6.1 (a patched build), in a cell of 3 atoms with 2,744 k-points and Methfessel–Paxton smearing of 0.2 eV. All values are from plane waves to 600 eV and the PAW datasets Pt_sv_GW and Al. Stresses were corrected for the basis's Pulay stress. An optimiser of ours relaxed whatever the load's symmetry leaves free, until what was left should change the stress by about 1% or 0.02 GPa, though a point, even the peak, can be some 6% high where the crystal is about to give way. The highest point was then nudged, within that symmetry, and relaxed again more tightly. A fall of under 2% or 0.12 GPa isn't counted as a peak. The peak is the highest calculated point, so its strain can be off by half a step, and its stress can be about 2% low. The runs had no spin, and at the highest stress a start from parallel moments found no lower state. r²SCAN's path was tested near its highest stress, and further back if it was unstable there. The test took the phonons by finite displacements (Phonopy), at the 8 wavevectors of a supercell of 24 atoms with 216 k-points, and long waves in every direction from the elastic constants under that stress. It misses instabilities at other wavevectors, and any that has healed by that strain. Wavevectors are in the conventional cell's reciprocal vectors. A long wave's stiffness isn't given where a phonon at Γ is imaginary. There is no spin–orbit coupling, zero-point motion or temperature.", "known_errors": "On the cases calculated so far, the main method missed its check against published measurements, most of them taken from abstracts or at second hand: the limit in tension should be at least the strength of the best whiskers, nanowires and sheets, and was 2.4 times that at the median of 31 axes. But it was over 10% below in 5, mostly fcc metals along [1 1 0], whose measurements are themselves doubtful. Over all, the order was right in 84% of the pairs whose measurements differ by over 30%. In a sample of cases, a finer k-mesh with less smearing moved most peaks by under 1%, but several metals' by up to 7%. Where a curve pauses, the mesh can also decide whether that pause counts as the first peak, and so change the value severalfold. Single points in a second code, our DFT code, on the same structures gave most peak stresses within 2%, and all over 1 GPa within 6%. A metal's first slope is less certain than its peak. ", "peak_stress_GPa": {"r2SCAN": 39.0, "PBEsol": 38.2, "RPBE": 32.5}, "agreement": "The methods span 6.5 GPa, or 18% of their mean size.", "strain_at_the_peak_percent": {"r2SCAN": 55.0, "PBEsol": 55.0, "RPBE": 52.5}, "how_the_path_ends": {"r2SCAN, PBEsol and RPBE": "The stress passes through a smooth peak."}, "earlier_instability": "In r²SCAN the path becomes unstable at about 8.9% strain and 7.39 GPa, which is 19% of its highest stress, by a long elastic wave that runs along about (1, 0, 0) in x, y and z and moves the atoms along (0, 1, 0). Beyond that the crystal would leave this path. It may fail there, or turn into a less symmetric form that carries more, which wasn't followed.", "peak_stress_over_modulus_under_this_load_r2SCAN": 0.39, "unstrained_crystal": {"space_group": "Fm-3m (225)", "conventional_cell_to_which_the_indices_refer": {"r2SCAN": {"a_ang": 5.899}, "PBEsol": {"a_ang": 5.896}, "RPBE": {"a_ang": 5.977}}, "modulus_under_this_load_from_the_elastic_constants_r2SCAN_GPa": 100, "the_same_from_a_parabola_through_the_path's_first_three_points_r2SCAN_GPa": 99, "structure_r2SCAN": {"cell_ang": [[2.949, 2.949, 0.0], [0.0, 2.949, 2.949], [2.949, 0.0, 2.949]], "atoms_ang": ["Pt 0.000 0.000 0.000", "Al 1.475 1.475 1.475", "Al 4.424 4.424 4.424"]}}, "path_r2SCAN": {"columns": ["strain_percent", "stress_GPa", "energy_meV_per_atom", "volume_change_percent", "strain_along_x_percent", "strain_along_y_percent", "the_Al–Al_bond_that_stretches_most_ang"], "rows": ["0.0 | 0.0 | 0.0 | 0.0 | 0.0 | 0.0 | 2.949", "1.0 | 0.97 | 0.5 | 0.2 | -0.4 | -0.4 | 2.979", "2.5 | 2.31 | 3.1 | 0.5 | -1.0 | -1.0 | 3.023", "5.0 | 4.41 | 11.9 | 1.0 | -1.9 | -1.9 | 3.097", "7.5 | 6.41 | 25.7 | 1.5 | -2.8 | -2.8 | 3.171", "10.0 | 8.22 | 44.0 | 2.0 | -3.7 | -3.7 | 3.244", "12.5 | 9.94 | 66.1 | 2.3 | -4.6 | -4.6 | 3.318", "15.0 | 12.0 | 92.6 | 2.8 | -5.5 | -5.5 | 3.392", "17.5 | 14.0 | 123.3 | 3.2 | -6.3 | -6.3 | 3.466", "20.0 | 16.3 | 158.5 | 3.7 | -7.0 | -7.0 | 3.539", "22.5 | 18.7 | 198.6 | 4.4 | -7.7 | -7.7 | 3.613", "25.0 | 21.4 | 244.0 | 5.1 | -8.3 | -8.3 | 3.687", "27.5 | 23.7 | 294.4 | 5.9 | -8.8 | -8.8 | 3.761", "30.0 | 26.1 | 349.3 | 6.8 | -9.4 | -9.4 | 3.834", "32.5 | 28.6 | 409.0 | 7.8 | -9.8 | -9.8 | 3.908", "35.0 | 30.9 | 473.5 | 9.2 | -10.1 | -10.1 | 3.982", "37.5 | 32.9 | 542.0 | 10.2 | -10.5 | -10.5 | 4.056", "40.0 | 34.6 | 614.0 | 11.4 | -10.8 | -10.8 | 4.129", "42.5 | 36.0 | 688.8 | 12.6 | -11.1 | -11.1 | 4.203", "45.0 | 37.1 | 765.7 | 13.8 | -11.4 | -11.4 | 4.277", "47.5 | 38.0 | 844.2 | 15.1 | -11.7 | -11.7 | 4.35", "50.0 | 38.5 | 923.6 | 16.3 | -11.9 | -11.9 | 4.424", "52.5 | 38.9 | 1003.6 | 17.6 | -12.2 | -12.2 | 4.498", "55.0 | 39.0 | 1083.6 | 18.9 | -12.4 | -12.4 | 4.572", "57.5 | 38.8 | 1163.2 | 20.3 | -12.6 | -12.6 | 4.645", "60.0 | 38.4 | 1241.7 | 21.5 | -12.9 | -12.9 | 4.719", "62.5 | 37.7 | 1318.5 | 22.6 | -13.1 | -13.1 | 4.793"]}, "tests_of_stability_r2SCAN": {"columns": ["strain_percent", "lowest_phonon", "stiffness_of_the_softest_long_wave_GPa"], "rows": ["7.5 | 1.49 THz at q = (0.5, 0.5, -0.5) | 9.5", "10.0 | 0.95 THz at q = (0.5, 0.5, -0.5) | -7.9", "12.5 | 0.85i THz at q = (0.5, 0.5, -0.5) | -18.7", "20.0 | 1.91i THz at q = (0.5, 0.5, -0.5) | -36.7", "30.0 | 2.16i THz at q = (0.5, 0.5, -0.5) | -67.1", "47.5 | 5.46i THz at q = (1, 0, 0) | –"]}, "path_PBEsol_strain_percent_and_stress_GPa": "0.0 -0.01; 1.0 0.92; 2.5 2.2; 5.0 4.22; 7.5 6.08; 10.0 7.79; 12.5 9.42; 15.0 11.4; 17.5 13.3; 20.0 15.5; 22.5 17.9; 25.0 20.6; 27.5 22.9; 30.0 25.2; 32.5 27.7; 35.0 30.1; 37.5 32.1; 40.0 33.8; 42.5 35.2; 45.0 36.3; 47.5 37.2; 50.0 37.8; 52.5 38.1; 55.0 38.2; 57.5 37.9; 60.0 37.4", "path_RPBE_strain_percent_and_stress_GPa": "0.0 0.01; 1.0 0.81; 2.5 1.94; 5.0 3.69; 7.5 5.35; 10.0 6.87; 12.5 8.38; 15.0 10.2; 17.5 11.9; 20.0 13.8; 22.5 15.8; 25.0 18.1; 27.5 20.1; 30.0 22.1; 32.5 24.1; 35.0 26.1; 37.5 27.8; 40.0 29.2; 42.5 30.4; 45.0 31.3; 47.5 31.9; 50.0 32.3; 52.5 32.5; 55.0 32.4; 57.5 32.1; 60.0 31.6", "at_the_highest_stress_r2SCAN": {"space_group": "I4/mmm (139)", "stresses_xx_yy_zz_yz_xz_xy_GPa_tension_positive": [0.0, 0.0, 39.0, 0.0, 0.0, 0.0], "bonds_in_the_cell_with_their_lengths_unstrained_and_here_ang": ["2 Al–Al: 2.95 to 4.57", "8 Pt–Al: 2.55 to 2.93", "4 Al–Al: 2.95 to 2.58"], "structure": {"cell_ang": [[2.583, 2.583, 0.0], [0.0, 2.583, 4.572], [2.583, 0.0, 4.572]], "atoms_ang": ["Pt 0.000 0.000 0.000", "Al 1.292 1.292 2.286", "Al 3.875 3.875 6.858"]}}, "run_times": ["r²SCAN relaxation of the crystal, in VASP (3 atoms): 270 s on 16 vCPUs (AMD EPYC).", "r²SCAN relaxations along the path, in VASP, 2 runs (3 atoms): 477 to 1,220 s each on 16 vCPUs (AMD EPYC).", "r²SCAN single point at the peak, and a trial of moments, in VASP (3 atoms): 259 s on 16 vCPUs (AMD EPYC).", "r²SCAN phonons and stiffness of the unstrained crystal, in VASP (24 atoms): 1,418 s on 32 vCPUs (AMD EPYC).", "r²SCAN phonons and stiffness of the strained crystal, in VASP, 6 runs (24 atoms): 1,168 to 2,033 s each on 32 vCPUs (AMD EPYC, Intel Xeon).", "PBEsol relaxation of the crystal, in VASP (3 atoms): 20 s on 16 vCPUs (Intel Xeon).", "PBEsol relaxations along the path, in VASP (3 atoms): 584 s on 16 vCPUs (AMD EPYC).", "RPBE relaxation of the crystal, in VASP (3 atoms): 33 s on 16 vCPUs (AMD EPYC).", "RPBE relaxations along the path, in VASP (3 atoms): 676 s on 16 vCPUs (Intel Xeon)."]}